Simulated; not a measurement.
{"reaction": "Ta(CH3O)I4 + CH3OH → Ta(CH3O)2I3 + HI", "what": "Protolysis in the gas: the CH3O of CH3OH takes the place of I on Ta, and that leaves with its H.", "about": "One reaction of two uncharged molecules in the gas. The first is a precursor for atomic layer or chemical vapour deposition, a fragment of one or the product of its earlier exchanges, and the other a co-reactant, etchant, by-product or radical that it may meet. Such reactions run where doses overlap, and are only analogues of those on a surface. The reaction was listed by rule, so the same pair may react faster in another way, and its molecules may never have been made. Each is taken as a monomer, though some, such as BH3 and many of Al's, dimerise. Formulas show which atoms are joined, and no multiple bonds.", "method": {"program": "PySCF 2.15.1, in Gaussian basis sets with density fitting. Elements beyond Kr have scalar-relativistic core potentials, and lighter ones no relativity.", "search": "The learned potential OrbMol-v2 searched each molecule's shapes, conformers and spins. It sought the path from random guesses with the bonds half made, and by drawing the free molecules together, and followed each saddle down on both sides. Isomers of one complex are taken to interconvert freely.", "structures": "The lowest few forms of each molecule and the lowest path's saddles were relaxed in ωB97X-D3(BJ), in def2-TZVP with def2-SVP on C and H. So were that path's intermediates, and the reactants' complex and the deepest one where the potential binds them by over 34 kJ/mol, in one whole spin. That functional also gave the harmonic vibrations (by finite differences), the dipoles, the Mayer bond orders and the Hirshfeld charges, whose free atoms are spherical, spin-restricted Hartree–Fock ones.", "energies": "Single points on those structures in def2-TZVPD, with no counterpoise correction. ωB97M-V is the main method, and each molecule has the spin that is lowest in it. Open shells are unrestricted, and so is a singlet saddle, pair's complex or molecule with a partly filled d shell, where ωB97X-D3(BJ) finds that lower. Those states were tested for stability only in that functional, from which the others start. The d⁰ molecules of Cr, Ru and Os were tested too, unless a doubt says otherwise, but are taken as open shells only where all four functionals prefer that by 8 kJ/mol or more, since exact exchange favours it. Other singlet molecules are restricted and untested. r²SCAN has no exact exchange, and usually puts barriers too low. Spin–orbit coupling is left out, but for the levels of free O, OH and halogen atoms, which are from separate first-order PBE0 runs in our DFT code.", "CCSD(T)": "On restricted Hartree–Fock orbitals with a frozen core, in def2-TZVPP, plus MP2's change on going to def2-QZVPP. It isn't extrapolated to a complete basis. Transition metals' outer s and p shells, and the d shells of Ga to Br and In to I, are correlated in these valence bases with no counterpoise correction, which overbinds their saddles and complexes (by up to 26 kJ/mol, or 39%, in a few tests in MP2).", "thermal_terms": "Ideal gases at 1 bar, of rigid rotors with unscaled harmonic vibrations, each in one conformer. The entropy of modes under about 100 cm⁻¹ is damped by Grimme's formula. All the methods share these terms.", "rates": "Transition-state theory from the free reactants over each saddle, with Eckart's tunnelling. That is in series with their meeting, as hard spheres 5 Å across, and with the products' parting, by detailed balance with such a meeting (or for a single product, with its falling apart at kT/h). They're forward rates, in the limit of high pressure, with any complex in a steady state. An error of 10 kJ/mol changes one eightfold at 300 °C. The shared entropies' error can be tenfold too, and isn't in the spread."}, "known_errors": ["Against measurements on small molecules, ωB97M-V missed three of our five marks. Its reaction enthalpies are off by 7 kJ/mol on average (8%) in 27 cases with no transition metal, which passed, and by 20 (24%) in 14 with one, which missed. Its 16 rates of abstraction are off threefold on average, which passed. Its 12 other rates are off twentyfold, and their changes between like cases by 106%, which missed. The worst are its only two of transition metals: Ti(NMe2)4 with NH3 is ten million times too slow, for no known reason, and Fe(CO)4 with H2, which changes spin, 20,000 times too fast. Its 20 activation energies are off by 7 kJ/mol (42%), which missed. In that order CCSD(T), which lacks that Ti case, is off by 6%, 16%, elevenfold, eightfold and 21%. Four more cases have no calculated rate. Nearly all the rates are of silanes and germanes, and none is of Mo, W, Ru, Rh or Ir, nor of an exchange between centres, a silylation, an addition to an oxo or a transfer of O.", "In 47 random cases with a rate, most of them small, a separate search from other random starts gave one over ten times higher in 1 (2%), by 300,000 times, and over ten times lower in 2.", "DFT refines only the potential's lowest saddle for a stage, unless that fails. "], "molecules": {"Ta(CH3O)I4": {"spin": "singlet", "reacting_bonds": ["Ta–I 2.64 Å, order 1.15"], "charges_e": ["Ta +0.44"], "dipole_D": 3.82, "symmetry_number": 1}, "CH3OH": {"spin": "singlet", "reacting_bonds": ["H–O 0.96 Å, order 0.98"], "dipole_D": 1.78, "symmetry_number": 1}, "Ta(CH3O)2I3": {"spin": "singlet", "reacting_bonds": ["Ta–O 1.86 Å, order 1.22"], "charges_e": ["Ta +0.53"], "dipole_D": 0.75, "symmetry_number": 2}, "HI": {"spin": "singlet", "reacting_bonds": ["H–I 1.61 Å, order 0.99"], "dipole_D": 0.51, "symmetry_number": 1}}, "reaction_enthalpy_at_298_K_kJ_mol": {"ωB97M-V": -57.3, "PW6B95-D3(BJ)": -42.6, "PBE0-D3(BJ)": -42.1, "r²SCAN-D4": -56.3, "CCSD(T)": -47.1, "range": "15.2 kJ/mol, 31% of their mean size", "signs": "agree"}, "of_which_zero_point_kJ_mol": -10.9, "reaction_entropy_at_298_K_J_mol_K": -24.5, "ωB97M-V_reaction_free_energy_at_1_bar_kJ_mol": {"100 °C": -48.1, "200 °C": -45.7, "300 °C": -43.4, "400 °C": -41.3}, "paths": [{"whole_spin": "singlet", "tries": 176, "path": "The lowest found. A lower one may exist.", "stages": [{"imaginary_mode_cm-1": "648i", "enthalpy_over_the_free_reactants_at_298_K_kJ_mol": {"ωB97M-V": -12.2, "PW6B95-D3(BJ)": -8.0, "PBE0-D3(BJ)": -10.4, "r²SCAN-D4": -18.9, "range": "10.9 kJ/mol, 88% of their mean size", "signs": "agree"}, "of_which_zero_point_kJ_mol": -11.3, "entropy_at_298_K_J_mol_K": -172.0, "parting": ["Ta–I 3.07 Å, order 0.47", "H–O 1.51 Å, order 0.16"], "forming": ["Ta–O 1.97 Å, order 0.86", "H–I 1.72 Å, order 0.74"], "charge_on_the_first_reactants_atoms_e": 0.01, "structure_Å": "Ta 0.00 0.00 0.00; C -0.71 0.27 -3.08; H -1.27 1.21 -3.23; H 0.07 0.17 -3.85; H -1.40 -0.59 -3.13; O -0.11 0.29 -1.81; I -2.72 1.39 0.34; I 0.95 2.45 0.50; I 2.26 -1.29 0.20; I -1.55 -2.19 -0.44; C -0.67 -1.18 2.88; H 0.28 -1.74 2.94; H -0.89 -0.71 3.84; H -1.47 -1.88 2.61; O -0.55 -0.18 1.89; H -1.80 0.61 1.57"}], "lowest_complexes_found": [{"what": "the reactants' complex", "enthalpy_over_the_free_reactants_at_298_K_kJ_mol": {"ωB97M-V": -91.8, "PW6B95-D3(BJ)": -83.8, "PBE0-D3(BJ)": -81.6, "r²SCAN-D4": -79.0, "range": "12.8 kJ/mol, 15% of their mean size", "signs": "agree"}, "entropy_at_298_K_J_mol_K": -161.2, "parting": ["Ta–I 2.73 Å, order 1.01", "H–O 0.97 Å, order 0.91"], "forming": ["Ta–O 2.26 Å, order 0.39", "H–I 2.73 Å, order 0.03"], "charge_on_the_first_reactants_atoms_e": -0.2}]}], "rates": {"°C": [100, 200, 300, 400], "log10_rate_constant_cm3_per_molecule_and_s": {"ωB97M-V": [-13.8, -14.0, -14.1, -14.2], "PW6B95-D3(BJ)": [-14.3, -14.5, -14.5, -14.5], "PBE0-D3(BJ)": [-14.0, -14.2, -14.3, -14.3], "r²SCAN-D4": [-12.8, -13.3, -13.5, -13.6], "range": [1.5, 1.2, 1.0, 0.9]}, "ωB97M-V_log10_chance_per_collision": [-4.4, -4.6, -4.8, -4.9], "ωB97M-V_limited_at_300_°C_by": "a saddle", "ωB97M-V_tunnelling_factor_at_the_highest_saddle": [1.0, 1.0, 1.0, 1.0]}, "run_times": ["search over shapes, conformers and spins, with the learned potential OrbMol-v2, 4 runs (2 to 14 atoms): 7 to 63 s each on 4 vCPUs (AMD EPYC, Intel Xeon).", "ωB97X-D3(BJ) relaxations and vibrations, and single points in four functionals, in PySCF (10 atoms): 2,416 s on 8 vCPUs (AMD EPYC).", "ωB97X-D3(BJ) relaxations and vibrations, and single points in four functionals, in PySCF, 2 runs (2 to 6 atoms): 11 to 31 s each on 4 vCPUs (AMD EPYC).", "ωB97X-D3(BJ) relaxations and vibrations, and single points in four functionals, in PySCF (14 atoms): 3,468 s on 16 vCPUs (AMD EPYC).", "search for a reaction's path, with the learned potential OrbMol-v2, 2 runs (16 atoms): 249 to 598 s each on 16 vCPUs (AMD EPYC).", "ωB97X-D3(BJ) saddle search and vibrations, and single points in four functionals, in PySCF (16 atoms): 3,581 s on 16 vCPUs (AMD EPYC).", "ωB97X-D3(BJ) relaxation of a complex, its vibrations, and single points in four functionals, in PySCF (16 atoms): 3,335 s on 16 vCPUs (AMD EPYC).", "CCSD(T) in a triple-zeta basis, and MP2 in that and a quadruple-zeta one, in PySCF, 2 runs (10 to 14 atoms): 4,507 to 10,869 s each on 32 vCPUs (AMD EPYC).", "CCSD(T) in a triple-zeta basis, and MP2 in that and a quadruple-zeta one, in PySCF, 2 runs (2 to 6 atoms): 5 to 21 s each on 4 vCPUs (AMD EPYC)."]}